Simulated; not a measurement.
{"subject": "Segregation of Si to the Σ3 (111)[1-10] symmetric tilt boundary of Rh (fcc)", "series": ["Guests at the Σ3 (111)[1-10] symmetric tilt boundary of Rh (fcc), in which the guest changes", "Si at the grain boundaries of Rh (fcc), in which the boundary changes", "Si at the Σ3 (111)[1-10] symmetric tilt boundary of fcc metals, in which the host changes"], "method": "Plane-wave PAW r²SCAN, at a cutoff of 450 eV, with no spin–orbit coupling, zero-point energy or entropy. The periodic cell has 144 sites and one guest for every 0.75 nm² of the boundary, 9.3 Å from its images. Its size is fixed, and its second boundary, whose atoms are held, is 13.2 Å away. The learned potential PET-MAD proposed forms at the boundary from 33 starts. r²SCAN relaxed 3 of those forms, mostly the likeliest to be lowest. The perfect crystal, in a cell of 108 sites, was searched likewise. The starts had the guest both on sites and in holes, and an atom that it replaces goes to the perfect crystal. A guest beside a vacancy wasn't tried, and a large one may lie lower there. Relaxations ran to 0.015 eV/Å, looser than the program's default, on 6 k-points with a Gaussian smearing of 0.25 eV. Each energy is a single point on 30 k-points, at a smearing of 0.15 eV, with a search for lower electronic states, extrapolated to no smearing. In those the program solves a few k-points and interpolates to the rest, which isn't its default, and the search's trials take a coarser mesh. The other cells' meshes are about as dense. The other methods are such single points on r²SCAN's lowest structures, scaled to their own volume of Rh: PBEsol (360 eV, lengths × 0.9943) and RPBE (360 eV, lengths × 1.0142). Neighbours are an element's atoms up to 1.25 times as far as its nearest. A segregation energy is a form's energy less that of the guest's lowest form in the perfect crystal, so a negative one means that the boundary binds it. Whether the guest would dissolve or precipitate isn't tested.", "known_errors": "In our tests on 14 cases in metals, twice the area moved the lowest segregation energy by 0.04 eV on average (6% of the mean size, and at most 0.20 eV), and the change in the work of separation by 0.05 eV on average (5% of the mean size, and at most 0.39 eV). Harder searches on other potentials found a form over 0.05 eV lower, in the bulk or at the boundary, in none of 40 random cases, and on the faces in 1 of 40.", "lab_check": "This sort missed its lab check, of segregation energies in metals. Differences between guests' enthalpies in one metal were off by 0.43 eV, or 139% of their measured size. The median of three of our higher-energy boundaries stood for a polycrystal. Ours is the lowest site's energy at 0 K, while a measurement is made hot, and averages over many sites.", "clean_boundary": {"method": "r²SCAN", "crystal": "fcc", "sigma": 3, "disorientation_deg": 60.0, "energy_J_m2": 0.133, "excess_volume_A": 0.0, "work_of_separation_J_m2": 4.39, "roomiest_hole_radius_A": 1.9, "roomiest_hole_radius_in_the_bulk_A": 1.9, "repeat_in_coincidence_cells": 1, "found_by": "A search of 3,485 trials on interatomic potentials, ranked by the learned PET-MAD, varied the grains' slide, the boundary's number of atoms and its repeat, at the crystal's composition. r²SCAN relaxed the lowest candidates, and this is the lowest of those that ended soundly, or the simplest that ties with it."}, "in_the_perfect_crystal": [{"form": "in place of Rh", "r²SCAN": {"site_without_the_guest": {"neighbours": "12 Rh at a mean 2.69 Å", "Voronoi_volume_A3": 13.7}, "guest_to_neighbours_A": {"Rh": [2.66, 2.66, 2.66, 2.66, 2.66, 2.66, 2.66, 2.66, 2.66, 2.66, 2.66, 2.66]}, "guest_Voronoi_volume_A3": 13.3, "largest_move_of_the_host_A": 0.03, "guest_Bader_charge_e": 0.66}}], "at_the_boundary": [{"form": "in place of Rh, 2.2 Å from the plane", "such_places_per_nm2": 31.98, "r²SCAN": {"site_without_the_guest": {"neighbours": "12 Rh at a mean 2.69 Å", "Voronoi_volume_A3": 13.7}, "guest_to_neighbours_A": {"Rh": [2.65, 2.65, 2.65, 2.65, 2.65, 2.65, 2.65, 2.65, 2.65, 2.67, 2.67, 2.67]}, "guest_Voronoi_volume_A3": 13.2, "largest_move_of_the_host_A": 0.04, "guest_Bader_charge_e": 0.68, "segregation_energy_eV": -0.07}}, {"form": "in place of Rh, on the plane", "such_places_per_nm2": 15.99, "r²SCAN": {"site_without_the_guest": {"neighbours": "12 Rh at a mean 2.69 Å", "Voronoi_volume_A3": 13.8}, "guest_to_neighbours_A": {"Rh": [2.66, 2.66, 2.66, 2.66, 2.66, 2.66, 2.66, 2.66, 2.66, 2.66, 2.66, 2.66]}, "guest_Voronoi_volume_A3": 13.3, "largest_move_of_the_host_A": 0.04, "guest_Bader_charge_e": 0.65, "segregation_energy_eV": -0.05}}], "lowest_form": {"segregation_energy_eV": {"r²SCAN": -0.07, "PBEsol": -0.07, "RPBE": -0.06}, "agreement": "The methods agree on the sign. In r²SCAN, PBEsol and RPBE the boundary binds the guest. They span 0.01 eV, or 14% of the largest."}, "cohesion": {"method": "The cell is parted at the weakest cut that was found for the clean boundary (others may be as weak) by 13 Å of vacuum, with a dipole correction, and relaxed. The change in the work of separation is the guest's energy on the faces less that in its lowest form at the boundary (Rice and Wang's measure), so a positive one strengthens it and a negative one embrittles it. This is ideal brittle parting, with no plasticity, and it matters only as far as the guest gathers there. r²SCAN relaxed 2 of the potential's forms on the faces.", "lab_check": "This sort passed its lab check, of the sign of a guest's effect on cohesion in metals. Most of those measurements are loose, and the size of the change is unchecked.", "doubts": ["Some of these results are doubtful; see the notes after them."], "with_the_guest_in_its_lowest_form_on_or_just_under_either_face": {"form": "in place of Rh, 0.1 Å beneath the outermost plane of a face", "r²SCAN": {"site_without_the_guest": {"neighbours": "9 Rh at a mean 2.68 Å"}, "guest_to_neighbours_A": {"Rh": [2.53, 2.53, 2.53, 2.65, 2.65, 2.65, 2.65, 2.65, 2.65]}, "largest_move_of_the_host_A": 0.05, "guest_Bader_charge_e": 0.54, "change_in_work_function_eV": -0.04, "segregation_energy_eV": -0.55}, "change_in_work_of_separation_eV_per_guest": {"r²SCAN": -0.48, "PBEsol": -0.51, "RPBE": -0.43}, "at_this_coverage": {"r²SCAN": {"J_m2": -0.1, "percent_of_the_clean_work": -2.3}}, "agreement": "The methods agree on the sign. In r²SCAN, PBEsol and RPBE it lowers the work of separation of the boundary. They span 0.08 eV, or 16% of the largest."}, "with_the_guest_left_where_that_cut_finds_it": "the same form", "notes_on_the_results": {"doubts": ["In r²SCAN, on the faces, the cell without the guest is magnetic, which may be an artefact."]}}, "structure": {"about": "The lowest form at the boundary, relaxed in r²SCAN, in Å, from the guest outwards. The boundary is normal to z.", "cell": [[8.062, 4.655, 0.0], [-8.062, 4.655, 0.0], [0.0, 0.0, 26.337]], "atoms": "Si 0.00 0.00 0.00; Rh 0.00 1.54 2.16; Rh 1.33 -0.77 2.16; Rh 1.32 2.30 -0.01; Rh 2.65 0.00 -0.01; Rh -1.33 2.30 -0.01; Rh 1.33 -2.30 -0.01; Rh -2.65 0.00 -0.01; Rh -1.33 -2.30 -0.01; Rh -1.34 -0.77 2.16; Rh -1.33 0.77 -2.18; Rh 0.00 -1.54 -2.18; Rh 1.33 0.77 -2.18; Rh 2.69 1.55 2.19; Rh -2.70 1.55 2.19; Rh 0.00 -3.11 2.19; Rh 0.00 3.11 -2.20; Rh -2.69 -1.55 -2.20; Rh 2.69 -1.55 -2.20; Rh 0.00 0.00 4.37; Rh 1.34 3.88 2.18; Rh 4.03 -0.78 2.18; Rh -1.34 3.88 2.18; Rh 2.69 -3.10 2.18; Rh -4.03 -0.78 2.18; Rh 4.03 2.33 -0.01; Rh -4.03 2.33 -0.01; Rh -2.69 3.10 -2.19; Rh -4.03 0.78 -2.19; Rh 2.69 3.10 -2.19; Rh 4.03 0.78 -2.19; Rh -1.34 -3.88 -2.19; Rh -1.34 -0.77 -4.39; Rh 0.00 1.55 -4.39; Rh 1.34 -0.77 -4.39; Rh 1.34 2.32 4.38; Rh 2.69 0.00 4.38; Rh -1.34 2.32 4.38; Rh 1.34 -2.33 4.38; Rh -2.69 0.00 4.38; Rh -1.34 -2.33 4.38; Rh 5.37 0.00 -0.01; Rh -5.38 0.00 -0.01; Rh -2.69 1.55 -4.40; Rh 0.00 -3.11 -4.40; Rh 2.69 1.55 -4.40; Rh 5.37 1.55 2.18; Rh -1.34 3.87 -4.39; Rh 2.68 -3.10 -4.39; Rh -4.03 -0.77 -4.39; Rh 1.35 3.87 -4.39; Rh -2.68 -3.10 -4.39; Rh 4.03 -0.77 -4.39; Rh 0.00 4.65 4.39; Rh 4.03 -2.33 4.39; Rh -4.03 -2.33 4.39; Rh 0.00 0.00 -6.59; Rh 1.34 0.77 6.57; Rh -1.34 0.77 6.57; Rh 0.00 -1.55 6.57; Rh -5.37 0.00 4.38; Rh 5.38 0.00 4.38; Rh -6.72 0.77 -2.19; Rh -2.69 0.00 -6.59; Rh -1.34 -2.33 -6.59; Rh -1.34 2.33 -6.59; Rh 1.35 -2.33 -6.59; Rh 1.34 2.33 -6.59; Rh 2.69 0.00 -6.59; Rh 0.00 3.10 6.57; Rh 2.69 -1.55 6.57; Rh -2.69 -1.55 6.57; Rh 2.69 3.10 6.57; Rh 4.03 0.77 6.57; Rh -2.69 3.10 6.57; Rh -4.03 0.77 6.57; Rh 8.06 0.00 -0.01; Rh -4.03 2.33 -6.59; Rh 0.00 -4.65 -6.59; Rh 4.03 2.33 -6.59; Rh -5.37 0.00 -6.59; Rh 5.38 0.00 -6.59; Rh -1.34 -0.78 8.77; Rh 0.00 1.55 8.77; Rh 1.34 -0.78 8.77; Rh 0.00 -1.55 -8.78; Rh -1.34 0.78 -8.78; Rh 1.35 0.78 -8.78; Rh -2.69 1.55 8.77; Rh 0.00 -3.10 8.77; Rh 2.69 1.55 8.77; Rh -2.69 -1.55 -8.78; Rh 0.00 3.11 -8.78; Rh 2.69 -1.55 -8.78; Rh 6.72 0.78 6.57; Rh -6.72 0.78 6.57; Rh -4.03 -0.78 8.77; Rh 4.03 -0.78 8.77; Rh -4.03 0.78 -8.78; Rh -1.34 -3.88 -8.78; Rh -2.68 3.10 -8.78; Rh 4.03 0.78 -8.78; Rh -5.37 1.55 8.77; Rh 5.38 1.55 8.77; Rh -5.37 -1.55 -8.78; Rh 0.00 0.00 10.97; Rh -6.72 -0.78 8.77; Rh 6.72 -0.78 8.77; Rh -6.72 0.78 -8.78; Rh -1.34 -0.77 -10.98; Rh 0.00 1.55 -10.98; Rh 1.35 -0.77 -10.98; Rh -2.68 0.00 10.97; Rh -1.34 -2.33 10.97; Rh -1.34 2.33 10.97; Rh 1.35 -2.33 10.97; Rh 1.35 2.33 10.97; Rh 2.69 0.00 10.97; Rh -2.68 1.55 -10.98; Rh 0.00 -3.10 -10.98; Rh 2.69 1.55 -10.98; Rh -4.03 -0.77 -10.98; Rh -2.68 -3.10 -10.98; Rh -1.34 3.88 -10.98; Rh 4.04 -0.77 -10.98; Rh -4.03 2.33 10.96; Rh -4.03 -2.33 10.97; Rh -5.37 0.00 10.96; Rh 5.38 0.00 10.96; Rh -5.37 1.55 -10.98; Rh -6.71 -0.77 -10.98; Rh 0.00 -1.55 13.15; Rh -1.34 0.78 13.15; Rh 1.35 0.78 13.15; Rh -2.68 -1.55 13.15; Rh 0.00 3.10 13.15; Rh 2.69 -1.55 13.15; Rh -8.06 0.00 10.96; Rh -4.03 0.78 13.15; Rh -2.68 3.10 13.15; Rh -1.34 -3.88 13.15; Rh 4.03 0.78 13.15; Rh -5.37 -1.55 13.15; Rh -6.72 0.78 13.15"}, "run_times": ["relaxations with the learned potential PET-MAD, which propose the guest's sites, 3 runs (108 to 144 atoms): 58 to 167 s each on 16 vCPUs (AMD EPYC, Intel Xeon).", "r²SCAN relaxation, 8 runs (108 to 145 atoms): 100 to 439 s each on 8 vCPUs (AMD EPYC).", "r²SCAN single point, with a search for lower electronic states, in the DFT code, 4 runs (108 to 144 atoms): 33 to 155 s each on one H200.", "PBEsol stresses of the perfect crystal, for its lattice, in the DFT code (1 atoms): 6 s on 16 vCPUs (AMD EPYC).", "PBEsol single point, with a search for lower electronic states, in the DFT code, 2 runs (108 atoms): 144 to 191 s each on 8 vCPUs (AMD EPYC).", "RPBE stresses of the perfect crystal, for its lattice, in the DFT code (1 atoms): 5 s on 16 vCPUs (AMD EPYC).", "RPBE single point, with a search for lower electronic states, in the DFT code, 2 runs (108 atoms): 247 to 358 s each on 8 vCPUs (AMD EPYC).", "r²SCAN single point, with a search for lower electronic states, in the DFT code (144 atoms): 61 s on one H100.", "r²SCAN single point, with a search for lower electronic states, in the DFT code, 2 runs (144 atoms): 997 to 1,214 s each on 16 vCPUs (AMD EPYC, Intel Xeon).", "PBEsol single point, with a search for lower electronic states, in the DFT code, 4 runs (144 atoms): 27 to 54 s each on one H200.", "RPBE single point, with a search for lower electronic states, in the DFT code, 4 runs (144 atoms): 31 to 49 s each on one H200.", "r²SCAN relaxation, 3 runs (144 atoms): 736 to 1,310 s each on 16 vCPUs (AMD EPYC).", "r²SCAN relaxation (144 atoms): 34 s on one H200."]}